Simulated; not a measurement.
{"formula": "EuBe2(BO3)2", "space_group": "Fddd", "property": "effective masses", "method": {"name": "r²SCAN without spin–orbit coupling or phonons, as the bare bands' conductivity masses, averaged over each edge's carriers at 300 K", "program": "The DFT code and BoltzTraP2 26.3.1", "known_error": "We have no test on magnets or on bands as narrow as its holes', whose masses depend strongly on the functional, and whose real carriers often hop as small polarons."}, "notes": ["A carrier's mass is the harmonic mean over directions.", "The distance to the next band is the least at one k-point, among the states within 0.1 eV of the edge.", "A density-of-states mass is that of one band with both spins which would hold as many carriers.", "Spin–orbit coupling on its heavy atoms can change the masses markedly.", "The moments are held in their order, which a real crystal may have lost at 300 K. Another order, even of nearly the same energy, can halve or double a heavy mass.", "Values are capped at 50 mₑ. A heavier mass is only rough, and the interpolation's noise can make it far too light.", "r²SCAN puts europium's filled 4f states too high, so the holes here may be theirs where a real crystal's aren't.", "The remaining notes are on the crystal's structure and ground state.", "r²SCAN can make the volume of a compound of divalent Eu 5% too small.", "r²SCAN puts europium's filled 4f states too high, so the real gap may be much wider than r²SCAN's.", "r²SCAN can choose the wrong magnetic order, or give one to a crystal that really has none."], "caution": "Some of these results are doubtful; see the notes after them.", "structure": {"origin_choice": 2, "cell": {"a": 6.046, "b": 11.485, "c": 12.885}, "sites": [["Eu", "8a", 0.125, 0.125, 0.125], ["Be", "16g", 0.125, 0.125, 0.5332], ["B", "16f", 0.125, 0.4064, 0.125], ["O", "16f", 0.125, 0.5256, 0.125], ["O", "32h", 0.0902, 0.3471, 0.0345]], "relaxed_in": "r²SCAN", "starting_structure": "a guess, made by putting other elements into another crystal's structure, and relaxing or resizing it with learned potentials"}, "values": {"electron_mass_mₑ": 0.5, "electron_masses_by_direction_mₑ": {"along a": 0.36, "along b": 0.55, "along c": 0.68}, "electron_density_of_states_mass_mₑ": 0.32, "effective_density_of_conduction_states_at_300_K_per_cm3": 4.5e+18, "conduction_bottom_at": "Γ", "distance_to_the_next_conduction_band_of_its_spin_eV": 0.37, "distance_to_the_conduction_bottom_of_the_other_spin_eV": 0.32, "hole_mass_mₑ": "over 50", "hole_masses_by_direction_mₑ": {"along a": "over 50", "along c": "over 50", "along b": "over 50"}, "hole_density_of_states_mass_mₑ": 45, "effective_density_of_valence_states_at_300_K_per_cm3": 7.7e+21, "valence_top_at": "Γ", "distance_to_the_next_valence_band_of_its_spin_eV": 0.0, "distance_to_the_valence_top_of_the_other_spin_eV": "over 3"}, "ground_state": {"method": "r²SCAN", "program": "dft", "energy_above_hull_meV_per_atom": 39, "magnetic_order": "ferromagnetic", "kind_of_order_is_decided_in_this_method": false}, "notes_on_the_results": {"notes": ["Holes, whose edge lies at Γ: 400 mₑ along a, 510 along c and 510 along b, with a harmonic mean of 470. Their density-of-states mass, that of one band with both spins which would hold as many carriers as all their valleys do, is 45.3 mₑ. At the edge's own wavevector, the next band of its spin lies 0.02 eV lower. Among the states within 0.1 eV of the edge, that vertical distance falls to zero. The other spin's edge lies about 4.53 eV lower.", "The gap of these bands, 1.52 eV, is well under HSE06's, 3.81, so their edges may be other states than the real ones, or have other shapes.", "The remaining notes are on the crystal's structure and ground state.", "The magnetic order is undecided, since the lowest states are too close to rank with confidence.", "The gap depends on the order: in r²SCAN and on the same k-points, another state, with opposed spins and no net moment, has a gap that is 0.15 eV wider."]}, "run_times": {"this_property": ["r²SCAN single point with band energies, 6 runs (22 atoms, 192 k-points, spin-polarised): from 20 s (bands at 91 k-points) to 2.1 min (bands at 320 k-points) on 16 vCPUs (Intel Xeon), summing to 5.0 min.", "BoltzTraP2, band interpolation and Boltzmann transport (22 atoms, 17 bands, 206 irreducible k-points): 16 s on 4 vCPUs (Intel Xeon).", "Together these used 81 vCPU-minutes."]}}